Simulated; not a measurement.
{"series": "Paramagnetic pairs with Mg on a site of Si in α-quartz SiO₂, at the charge -2", "what_changes": "its partner (a small v is a vacancy)", "about": "These values are gathered from the members' own records, and the series may have further members that aren't given here. A pair of members is compared in the methods that have both. The methods disagree on it if two put it in opposite orders, each by more than any stated margin, and it's otherwise too close to tell if one is within that margin. Signs are counted likewise. A percentage is null where the mean size is within the margin. Agreement between methods doesn't show that they're right.", "quantities": [{"quantity": "the principal hyperfine coupling of ¹⁷O, for the shell and along the axis where it's largest in HSE06, in MHz", "methods_and_checks": ["These are calculated by DFT in VASP, in HSE06, a dielectric-dependent PBE0, r²SCAN and PBEsol, all at HSE06's static structure, with no spin–orbit coupling. Even in the hybrids, a small isotropic part can be off by tens of per cent or more for that reason, as each record's tests on radicals show. Each cell has one k-point. For the same spin density a coupling goes as 1/S. Against measured couplings, HSE06's median error in size was 7% for nuclei other than transition-metal guests' own, which passed our check, and 39% for those, which missed it: d³ and d⁵ ions were too small, and the d⁷ and d⁸ ions of Co, Ni and Cu too large."], "members": [{"member": "B_Si, S = 1/2", "HSE06": -315.0, "DD-PBE0": -336.0, "r²SCAN": -356.0, "PBEsol": -252.0}, {"member": "F_i, S = 1/2", "HSE06": -308.0, "DD-PBE0": -329.0, "r²SCAN": -353.0, "PBEsol": -258.0}], "agreement": {"margin": 1.0, "all methods": {"on_each_member's_sign": {"agree": 2, "disagree": 0}, "on_each_pair's_order": {"agree": 0, "disagree": 1}}, "DD-PBE0 against HSE06": {"on_each_member's_sign": {"agree": 2, "disagree": 0}, "on_each_pair's_order": {"agree": 1, "disagree": 0}, "mean_difference": -21.0, "mean_absolute_difference_as_percent_of_the_mean_size": 6.7, "mean_absolute_difference_in_changes_between_members_as_percent_of_their_mean_size": 0.0}, "r²SCAN against HSE06": {"on_each_member's_sign": {"agree": 2, "disagree": 0}, "on_each_pair's_order": {"agree": 1, "disagree": 0}, "mean_difference": -43.0, "mean_absolute_difference_as_percent_of_the_mean_size": 13.8, "mean_absolute_difference_in_changes_between_members_as_percent_of_their_mean_size": 57.1}, "PBEsol against HSE06": {"on_each_member's_sign": {"agree": 2, "disagree": 0}, "on_each_pair's_order": {"agree": 0, "disagree": 1}, "mean_difference": 56.5, "mean_absolute_difference_as_percent_of_the_mean_size": 18.1, "mean_absolute_difference_in_changes_between_members_as_percent_of_their_mean_size": 185.7}}}, {"quantity": "the principal hyperfine coupling of ²⁹Si, for the shell and along the axis where it's largest in HSE06, in MHz", "methods_and_checks": ["These are calculated by DFT in VASP, in HSE06, a dielectric-dependent PBE0, r²SCAN and PBEsol, all at HSE06's static structure, with no spin–orbit coupling. Even in the hybrids, a small isotropic part can be off by tens of per cent or more for that reason, as each record's tests on radicals show. Each cell has one k-point. For the same spin density a coupling goes as 1/S. Against measured couplings, HSE06's median error in size was 7% for nuclei other than transition-metal guests' own, which passed our check, and 39% for those, which missed it: d³ and d⁵ ions were too small, and the d⁷ and d⁸ ions of Co, Ni and Cu too large."], "members": [{"member": "B_Si, S = 1/2", "HSE06": 3.02, "DD-PBE0": 2.96, "r²SCAN": 3.32, "PBEsol": 2.83}, {"member": "F_i, S = 1/2", "HSE06": 37.2, "DD-PBE0": 39.2, "r²SCAN": 37.0, "PBEsol": 37.0}], "agreement": {"margin": 1.0, "all methods": {"on_each_member's_sign": {"agree": 2, "disagree": 0}, "on_each_pair's_order": {"agree": 1, "disagree": 0}}, "DD-PBE0 against HSE06": {"on_each_member's_sign": {"agree": 2, "disagree": 0}, "on_each_pair's_order": {"agree": 1, "disagree": 0}, "mean_difference": 0.97, "mean_absolute_difference_as_percent_of_the_mean_size": 5.1, "mean_absolute_difference_in_changes_between_members_as_percent_of_their_mean_size": 6.0}, "r²SCAN against HSE06": {"on_each_member's_sign": {"agree": 2, "disagree": 0}, "on_each_pair's_order": {"agree": 1, "disagree": 0}, "mean_difference": 0.05, "mean_absolute_difference_as_percent_of_the_mean_size": 1.2, "mean_absolute_difference_in_changes_between_members_as_percent_of_their_mean_size": 1.5}, "PBEsol against HSE06": {"on_each_member's_sign": {"agree": 2, "disagree": 0}, "on_each_pair's_order": {"agree": 1, "disagree": 0}, "mean_difference": -0.195, "mean_absolute_difference_as_percent_of_the_mean_size": 1.0, "mean_absolute_difference_in_changes_between_members_as_percent_of_their_mean_size": 0.0}}}]}